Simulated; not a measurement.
{"formula": "Sr2PtScO6", "space_group": "C2/m", "property": "plasma frequency and Fermi velocity", "method": {"name": "r²SCAN", "program": "The DFT code and BoltzTraP2 26.3.1", "known_error": "In our tests on 28 metals, its plasma frequencies missed the measured ones by 13% in the median and were mostly too high, most of all in the magnets Fe and FeSn, at 1.7 and 2.6 times the measured."}, "notes": ["BoltzTraP2 interpolated the bands from 1098 irreducible k-points. The sums over the Fermi surface are at 300 K, without spin–orbit coupling. The plasma frequency is Drude's, unscreened. All electrons are taken to have one mean free path λ, which isn't calculated. Correlations that make electrons heavier are left out.", "These are the figures of the magnetic order that is given, and can change much with that order.", "The remaining notes are on the crystal's structure and ground state.", "Without a U, r²SCAN can turn an insulating oxide or halide with moments into a metal.", "The magnetic orders were compared without spin–orbit coupling, which is strong on Pt, and can change which is lowest.", "r²SCAN can give a metal moments that are too large, or that the real one lacks, and can choose the wrong order."], "caution": "The crystal's structure or ground state is in some doubt; see the notes after the results.", "structure": {"cell": {"a": 9.77, "b": 5.634, "c": 5.691, "beta": 125.46}, "sites": [["Sr", "4i", 0.2508, 0, 0.7542], ["Pt", "2a", 0, 0, 0], ["Sc", "2d", 0, 0.5, 0.5], ["O", "4i", 0.2439, 0, 0.2995], ["O", "8j", 0.0294, 0.2448, 0.7857]], "relaxed_in": "r²SCAN", "starting_structure": "a guess, made by putting other elements into another crystal's structure, and relaxing or resizing it with learned potentials"}, "values": {"plasma_frequency_eV": 1.9, "rms_fermi_velocity_1e5_m_per_s": 2.22, "resistivity_times_mean_free_path_1e-16_ohm_m2": 31.7, "lowest_plasma_frequency_eV": 1.89, "highest_plasma_frequency_eV": 1.92, "resistivity_times_mean_free_path_along_best_axis_1e-16_ohm_m2": 31.2, "resistivity_times_mean_free_path_along_worst_axis_1e-16_ohm_m2": 32.0, "spin_polarisation_of_current_percent": -99}, "ground_state": {"method": "r²SCAN", "program": "dft", "energy_above_hull_meV_per_atom": 0, "magnetic_order": "ferromagnetic"}, "notes_on_the_results": {"notes": ["The plasma frequency is 1.92 eV along b, 1.90 at 14° from a and 1.89 at 14° from the normal to the ab plane, with a root mean square of 1.90.", "The resistivity times λ is 31.2 × 10⁻¹⁶ Ω m² at 17° from the normal to the bc plane, 31.9 at 17° from c and 32.0 along b, with a harmonic mean of 31.7.", "The mean plasma frequency is 0.13 eV for the majority spin and 1.90 eV for the minority spin, which add in squares. In these sums the two spins have 0.02 and 0.34 states per eV and atom, with root-mean-square velocities of 0.74 and 2.26 × 10⁵ m/s. With one relaxation time, the current's spin polarisation is 99%, in favour of the minority spin.", "The remaining notes are on the crystal's structure and ground state.", "Learned potentials relaxed some other structures of this formula and put them higher, and DFT didn't calculate them, so one may still be lower.", "Spin–orbit coupling takes the ground state's largest spin moment from 0.33 to 0.06 μB."]}, "run_times": {"this_property": ["r²SCAN single point with band energies, 5 runs (10 atoms, 800 k-points, spin-polarised): from 18 s (bands at 150 k-points) to 51 s (bands at 1,098 k-points) on 16 vCPUs (AMD EPYC), summing to 2.5 min.", "BoltzTraP2, band interpolation and Boltzmann transport, 3 runs (10 atoms, 5 bands): from 5 s (418 irreducible k-points) to 10 s (1,098 irreducible k-points) on 4 vCPUs (AMD EPYC), summing to 21 s.", "Together these used 42 vCPU-minutes."]}}